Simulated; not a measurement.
{"formula": "Fr3Rb5H8", "space_group": "R-3m", "property": "effective masses", "method": {"name": "r²SCAN+rVV10 without spin–orbit coupling or phonons, as the bare bands' conductivity masses, averaged over each edge's carriers at 300 K", "program": "The DFT code and BoltzTraP2 26.3.1", "known_error": "In our tests against HSE06 with spin–orbit coupling, r²SCAN's mean masses were 8% off for the electrons of 12 semiconductors and 13% off for the holes of nine, which were mostly too light."}, "notes": ["A carrier's mass is the harmonic mean over directions.", "The distance to the next band is the least at one k-point, among the states within 0.1 eV of the edge.", "Spin–orbit coupling on its heavy atoms can change the masses markedly.", "The remaining notes are on the crystal's structure and ground state.", "Nearly all the compounds of Fr from which the hull is built are copies of like elements' compounds, so a missing competing phase is likelier than usual.", "The gap in r²SCAN+rVV10 is typically 20 to 30% too narrow, by our tests."], "values": {"electron_mass_mₑ": 0.5, "electron_masses_by_direction_mₑ": {"in the ab plane": 0.47, "along c": 0.57}, "electron_density_of_states_mass_mₑ": 0.5, "effective_density_of_conduction_states_at_300_K_per_cm3": 8.7e+18, "conduction_bottom_at": "Γ", "distance_to_the_next_conduction_band_eV": 0.23, "hole_mass_mₑ": 0.82, "hole_masses_by_direction_mₑ": {"in the ab plane": 0.9, "along c": 0.69}, "hole_density_of_states_mass_mₑ": 0.77, "effective_density_of_valence_states_at_300_K_per_cm3": 1.7e+19, "valence_top_at": "Γ", "distance_to_the_next_valence_band_eV": 0.15}, "structure": {"cell": {"a": 8.661, "c": 21.304}, "sites": [["Fr", "9d", 0.5, 0, 0.5], ["Rb", "3a", 0, 0, 0], ["Rb", "3b", 0, 0, 0.5], ["Rb", "9e", 0.5, 0, 0], ["H", "6c", 0, 0, 0.2573], ["H", "18h", 0.1619, 0.8381, 0.5882]], "relaxed_in": "r²SCAN+rVV10", "starting_structure": "a guess, made by putting other elements into another crystal's structure, with its cell estimated from like compounds, by learned potentials and a fit to DFT's volumes"}, "ground_state": {"method": "r²SCAN+rVV10", "program": "dft", "energy_above_hull_meV_per_atom": 11, "magnetic_order": "none"}, "run_times": {"this_property": ["r²SCAN+rVV10 single point with band energies, 5 runs (16 atoms, 3×3×3 k-mesh): from 6 s (bands at 19 k-points) to 93 s (bands at 320 k-points) on 16 vCPUs, summing to 3.0 min.", "BoltzTraP2, band interpolation and Boltzmann transport (16 atoms, 8 bands, 151 irreducible k-points): 3 s on 4 vCPUs (AMD EPYC).", "Together these used 49 vCPU-minutes."]}}